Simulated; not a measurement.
{"material": "I4/mmm Pt₂Si(100) on I-42d ZnSnAs₂(100)", "family": "metals on semiconductors and insulators", "design": {"substrate": "ZnSnAs2", "film": "Pt2Si", "fit": 1}, "method": "One abrupt interface between two stoichiometric slabs in vacuum, at 0 K, with the film strained to the substrate. Indices are on the axes of each space group's standard setting. Each crystal was relaxed beforehand in r²SCAN+rVV10 in VASP. The learned potential PET-MAD ranked its faces and endings, and with D3 chose the arrangement, and but for magnetic metals and some other magnets set the film's thinning and inner displacements and each slab's far face, which DFT holds as they are. r²SCAN+rVV10 in our DFT code (PAW, 480 eV, dipole correction) relaxed up to 6 Å on each side of the interface, and the same atoms of each slab alone, for up to three pairs of endings. The values are those of the pair with the highest work of separation less the cost of its two cuts, which is the potential's less what the bare slabs gain in DFT. Band edges are those of the unstrained bulk crystals in HSE06, plus any spin–orbit shift from r²SCAN in VASP, lined up by the atoms' potentials in each slab's middle, and followed to the interface along any field there.", "check_against_measurements": {"summary": "The barriers were compared with published measurements on 249 pairs, whatever face was measured and with a pair's two barriers related by its measured gap, and were 0.45 eV off for electrons and 0.53 for holes (root mean square), with the largest misses on wide gaps. Their differences between two substrates under one metal beat predicting none, though for electrons only narrowly without the gaps of over 5 eV, but those between two metals on one substrate didn't: they were 0.44 eV off against 0.38, though 70% of those measured at 0.2 eV or more had the right sign. The works were compared with those of 62 pairs, mostly from liquid drops on ceramics or glass and then raised by 28% (the median by which the solid metals' calculated surface energies exceed their liquids' measured surface tensions), and were 0.76 J/m² too high on average, most of all on nitrides, SiC and diamond, and their differences were worse than predicting none (1.04 against 0.54 J/m²). The dipole is unchecked. Where two metals' barriers were calculated to differ by 0.65 eV or more, the measured difference was typically a third of that, so a ranking of metals is the calculation's, and may not hold in real contacts. The 25 electron barriers that were calculated at 0.6 eV or less, with 1.5 eV or more for holes, were 0.5 eV too low on average. About a fifth of the library was added after this comparison: most of its magnets, ordered alloys and semimetals, every crystal of over 24 atoms, and those with Pr, Nd or a noble gas. Eleven electron barriers with those metals, seven of them Cr's, were then 0.77 eV off, or 0.43 without Cr on BN, which was 2.2 eV too low. Three more were stopped unfinished.", "properties": {"electron barrier": {"bar": "missed, with an error in a change of substrate of 0.63 eV, against a bar of 0.40 and 1.31 for predicting no change", "least_change_taken_as_resolved": "0.65 eV"}, "hole barrier": {"bar": "missed, with an error in a change of substrate of 0.80 eV, against a bar of 0.40 and 1.71 for predicting no change", "least_change_taken_as_resolved": "0.8 eV"}}, "failed": {"a barrier's change between two metals on one substrate": "an error of 0.44 eV, against a bar of 0.40 and 0.38 for predicting no change", "work of separation": "an error in a change of 1.04 J/m², against a bar of 0.45 and 0.54 for predicting no change"}}, "warnings": ["Nothing tests how far the two crystals would react in time, or whether this interface could be grown. Other faces, endings or oxygen contents can give very different values."], "caution": "Some of these results are doubtful; see the notes after them.", "substrate": {"formula": "ZnSnAs2", "space_group": "I-42d", "lattice_lengths_A": [5.851, 5.851, 11.709], "face": "(100)", "cells_in_the_ending": 1, "outer_planes_before_relaxing": "ZnSn, As₄ at 1.5 Å, Zn₂Sn₂ at 2.9 Å (the cut goes through a plane of Zn₂Sn₂, and leaves it partly filled, with ZnSn)", "on_the_relaxed_bare_face": "each element's outermost atom lies at a depth of 0.0 Å for Zn, 0.2 Å for Sn and 0.2 Å for As", "hse06_gap_eV": 0.64, "r2scan_rvv10_gap_without_spin_orbit_coupling_eV": 0.35, "spin_orbit_coupling_included": true, "bare_ionisation_energy_eV": 4.84, "bare_electron_affinity_eV": 4.2}, "film": {"formula": "Pt2Si", "space_group": "I4/mmm", "lattice_lengths_A": [3.938, 3.938, 5.954], "face": "(100)", "cells_in_the_ending": 1, "outer_planes_before_relaxing": "Pt₂Si, Pt₂Si at 2.0 Å", "on_the_relaxed_bare_face": "each element's outermost atom lies at a depth of 0.0 Å for Si and 0.1 Å for Pt", "note": "The lattice lengths are the unstrained crystal's, and the bare levels the strained film's.", "bare_work_function_eV": 5.36}, "fit": "3 cells of Pt₂Si(100) on 1 of ZnSnAs₂(100), with [001] along [010], in 68.5 Å² and 118 atoms; the film is strained by −0.9% and −1.7% in the plane and +1.8% along its normal", "values": {"electron_barrier_eV": 0.27, "hole_barrier_eV": 0.37, "work_of_separation_J_per_m2": 1.66, "shortest_distance_across_A": 2.39, "interface_dipole_eV": 0.88}, "standard_errors": {"electron_barrier_eV": 0.2, "hole_barrier_eV": 0.2, "interface_dipole_eV": 0.2}, "definitions": {"electron_barrier_eV": "The substrate's conduction edge less the Fermi level.", "hole_barrier_eV": "The Fermi level less the substrate's valence edge.", "work_of_separation_J_per_m2": "The energy to part the interface into two relaxed slabs, with the film still strained.", "shortest_distance_across_A": "The shortest distance between an atom of the substrate and one of the film.", "interface_dipole_eV": "How far joining raises the film's levels against the substrate's, from where a common vacuum level puts them.", "standard_errors": "Rough allowances for tied endings, a field in a slab, charge in r²SCAN's bands or a semimetal's gap on the k-mesh. They aren't statistical, and leave out the method's own error."}, "search": ["the learned potential PET-MAD, with D3's dispersion, relaxed 32 placings of 2 pairs of endings, and has a work of separation of 1.75 J/m² for this one", "ZnSnAs₂ ends, before relaxing and in one cell of its face, in ZnSn, As₄ at 1.5 Å, Zn₂Sn₂ at 2.9 Å (the cut goes through a plane of Zn₂Sn₂, and leaves it partly filled, with ZnSn)", "Pt₂Si ends, before relaxing and in one cell of its face, in Pt₂Si, Pt₂Si at 2.0 Å"], "other_endings": ["in the same DFT with ZnSnAs₂ ending in As₂, Zn₂Sn₂ at 1.6 Å, As₄ at 3.1 Å (the cut goes through a plane of As₄, and leaves it partly filled, with As₂), which ranks 0.05 J/m² behind: electron barrier 0.25 eV, hole barrier 0.40 eV, dipole +0.74 eV and work of separation 1.52 J/m², with a bare ionisation energy of 5.02 eV for ZnSnAs₂ and Si–As nearest across (its joined cell's furthest atom, of As, moved 1.05 Å; less sure, for charge in r²SCAN's own bands)"], "bonding": "shortest distance across 2.39 Å (Si–As, the film's atom first); contacts within 1.17 times their covalent radii and 0.7 Å of both atoms' shortest: Si–As 2.9 per nm² at 2.39–2.53 Å, Pt–As 5.8 per nm² at 2.48–2.68 Å, Pt–Zn 5.8 per nm² at 2.56–2.85 Å, Pt–Sn 2.9 per nm² at 2.62–2.79 Å", "structure": {"cell_A": [[5.851, 0.0, 0.0], [0.0, 11.709, 0.0], [0.0, 0.0, 48.0]], "symbols": "Zn Sn As As As As Zn Zn Sn Sn As As As As Zn Zn Sn Sn As As As As Zn Zn Sn Sn As As As As Zn Zn Sn Sn As As As As Zn Zn Sn Sn As As As As Zn Zn Sn Sn As As As As Zn Zn Sn Sn As As As As Zn Sn Pt Pt Si Pt Pt Si Pt Pt Si Pt Pt Si Pt Pt Si Pt Pt Si Pt Pt Si Pt Pt Si Pt Pt Si Pt Pt Si Pt Pt Si Pt Pt Si Pt Pt Si Pt Pt Si Pt Pt Si Pt Pt Si Pt Pt Si Pt Pt Si", "substrate_atoms": 64, "positions_from_the_learned_potential_A": [[5.84, 0.04, 8.16], [5.37, 6.29, 6.5], [4.2, 10.08, 8.3], [1.63, 1.67, 8.28], [0.97, 6.69, 8.68], [4.99, 4.96, 8.7], [3.01, 5.8, 9.97], [0.17, 2.83, 9.88], [2.87, 0.05, 9.91], [5.76, 8.78, 9.99], [1.5, 4.37, 11.29], [4.19, 7.33, 11.48], [4.54, 1.49, 11.38], [1.46, 10.22, 11.55], [0.0, 0.0, 12.88], [2.93, 8.78, 12.88], [0.0, 5.85, 12.88], [2.93, 2.93, 12.88], [4.39, 10.25, 14.21], [1.32, 1.46, 14.34], [1.6, 7.32, 14.34], [4.39, 4.39, 14.48], [2.93, 5.85, 15.81], [0.0, 2.93, 15.81], [2.93, 0.0, 15.81], [0.0, 8.78, 15.81], [1.46, 4.39, 17.13], [4.25, 7.32, 17.27], [4.53, 1.46, 17.27], [1.46, 10.25, 17.41], [0.0, 0.0, 18.73], [2.93, 8.78, 18.73], [0.0, 5.85, 18.73], [2.93, 2.93, 18.73], [4.39, 10.25, 20.06], [1.32, 1.46, 20.19], [1.6, 7.32, 20.19], [4.39, 4.39, 20.33], [2.93, 5.85, 21.66], [0.0, 2.93, 21.66], [2.93, 0.0, 21.66], [0.0, 8.78, 21.66], [1.46, 4.39, 22.98], [4.25, 7.32, 23.12], [4.53, 1.46, 23.12], [1.46, 10.25, 23.26], [0.0, 0.0, 24.58], [2.93, 8.78, 24.58], [0.0, 5.85, 24.58], [2.93, 2.93, 24.58], [4.4, 10.26, 25.92], [1.32, 1.45, 26.02], [1.63, 7.27, 26.06], [4.37, 4.41, 26.19], [2.87, 5.79, 27.6], [0.17, 3.09, 27.42], [3.15, 0.26, 27.54], [5.83, 8.69, 27.5], [1.5, 4.28, 29.06], [4.3, 7.15, 28.99], [5.53, 0.02, 29.36], [1.63, 10.3, 28.9], [3.27, 8.82, 30.32], [3.77, 2.72, 29.19], [2.01, 8.78, 41.42], [4.83, 8.78, 41.42], [3.42, 10.73, 41.5], [4.88, 10.73, 39.43], [1.95, 10.73, 39.43], [0.49, 8.78, 39.55], [1.94, 8.78, 37.46], [4.89, 8.78, 37.46], [3.42, 10.73, 37.47], [4.86, 10.74, 35.48], [1.96, 10.77, 35.47], [0.49, 8.78, 35.5], [1.97, 8.78, 33.58], [4.85, 8.74, 33.55], [3.41, 10.74, 33.43], [4.87, 10.55, 31.48], [1.9, 10.64, 31.46], [0.47, 8.68, 31.66], [2.01, 0.97, 41.42], [4.83, 0.97, 41.42], [3.42, 2.93, 41.5], [4.88, 2.93, 39.43], [1.95, 2.92, 39.43], [0.49, 0.97, 39.55], [1.94, 0.98, 37.46], [4.89, 0.97, 37.46], [3.42, 2.93, 37.47], [4.86, 2.92, 35.46], [1.97, 2.91, 35.45], [0.49, 0.98, 35.44], [1.94, 0.98, 33.38], [4.89, 0.95, 33.46], [3.41, 2.92, 33.4], [4.94, 2.97, 31.52], [1.99, 2.88, 31.31], [0.47, 1.01, 31.39], [2.01, 4.87, 41.42], [4.83, 4.88, 41.42], [3.42, 6.83, 41.5], [4.88, 6.83, 39.43], [1.95, 6.83, 39.43], [0.49, 4.88, 39.55], [1.94, 4.88, 37.46], [4.89, 4.88, 37.46], [3.42, 6.83, 37.47], [4.87, 6.82, 35.49], [1.96, 6.8, 35.48], [0.5, 4.86, 35.45], [1.94, 4.83, 33.44], [4.9, 4.9, 33.48], [3.42, 6.78, 33.43], [4.9, 6.75, 31.38], [1.93, 6.84, 31.53], [0.53, 4.87, 31.33]], "relaxed_positions_A": [[5.84, 0.04, 8.16], [5.37, 6.29, 6.5], [4.2, 10.08, 8.3], [1.63, 1.67, 8.28], [0.97, 6.69, 8.68], [4.99, 4.96, 8.7], [3.01, 5.8, 9.97], [0.17, 2.83, 9.88], [2.87, 0.05, 9.91], [5.76, 8.78, 9.99], [1.5, 4.37, 11.29], [4.19, 7.33, 11.48], [4.54, 1.49, 11.38], [1.46, 10.22, 11.55], [0.0, 0.0, 12.88], [2.93, 8.78, 12.88], [0.0, 5.85, 12.88], [2.93, 2.93, 12.88], [4.39, 10.25, 14.21], [1.32, 1.46, 14.34], [1.6, 7.32, 14.34], [4.39, 4.39, 14.48], [2.93, 5.85, 15.81], [0.0, 2.93, 15.81], [2.93, 0.0, 15.81], [0.0, 8.78, 15.81], [1.46, 4.39, 17.13], [4.25, 7.32, 17.27], [4.53, 1.46, 17.27], [1.46, 10.25, 17.41], [0.0, 0.0, 18.73], [2.93, 8.78, 18.73], [0.0, 5.85, 18.73], [2.93, 2.93, 18.73], [4.39, 10.25, 20.06], [1.32, 1.46, 20.19], [1.6, 7.32, 20.19], [4.39, 4.39, 20.33], [2.93, 5.85, 21.66], [0.0, 2.93, 21.66], [2.93, 0.0, 21.66], [0.0, 8.78, 21.66], [1.46, 4.39, 22.98], [4.25, 7.32, 23.12], [4.53, 1.46, 23.12], [1.46, 10.25, 23.26], [0.0, 0.0, 24.58], [2.93, 8.78, 24.58], [0.0, 5.85, 24.58], [2.93, 2.93, 24.58], [4.42, 10.25, 25.94], [1.31, 1.45, 26.02], [1.64, 7.25, 26.07], [4.38, 4.41, 26.18], [2.87, 5.75, 27.61], [0.15, 3.06, 27.43], [3.18, 0.29, 27.53], [5.85, 8.68, 27.53], [1.5, 4.24, 29.09], [4.29, 7.14, 29.0], [5.51, -0.04, 29.38], [1.65, 10.31, 28.88], [3.25, 8.84, 30.29], [3.81, 2.75, 29.21], [2.01, 8.78, 41.45], [4.83, 8.79, 41.45], [3.42, 10.74, 41.53], [4.88, 10.74, 39.46], [1.95, 10.74, 39.46], [0.49, 8.79, 39.58], [1.94, 8.79, 37.49], [4.89, 8.79, 37.49], [3.41, 10.74, 37.5], [4.86, 10.75, 35.49], [1.96, 10.78, 35.48], [0.49, 8.78, 35.52], [1.96, 8.79, 33.58], [4.84, 8.74, 33.58], [3.41, 10.75, 33.44], [4.85, 10.53, 31.5], [1.88, 10.64, 31.49], [0.45, 8.68, 31.67], [2.01, 0.98, 41.45], [4.83, 0.98, 41.45], [3.42, 2.93, 41.53], [4.88, 2.93, 39.46], [1.95, 2.93, 39.46], [0.49, 0.98, 39.58], [1.94, 0.98, 37.49], [4.89, 0.98, 37.49], [3.41, 2.93, 37.5], [4.86, 2.93, 35.47], [1.97, 2.92, 35.46], [0.48, 0.99, 35.46], [1.94, 0.99, 33.41], [4.89, 0.96, 33.46], [3.42, 2.93, 33.42], [4.95, 3.0, 31.55], [1.99, 2.85, 31.32], [0.45, 1.01, 31.37], [2.01, 4.88, 41.45], [4.83, 4.88, 41.45], [3.42, 6.84, 41.53], [4.88, 6.84, 39.46], [1.95, 6.84, 39.46], [0.49, 4.88, 39.58], [1.94, 4.89, 37.49], [4.89, 4.88, 37.49], [3.41, 6.84, 37.5], [4.88, 6.82, 35.52], [1.97, 6.81, 35.49], [0.5, 4.87, 35.48], [1.94, 4.83, 33.43], [4.91, 4.91, 33.51], [3.41, 6.78, 33.47], [4.87, 6.77, 31.38], [1.95, 6.86, 31.54], [0.54, 4.9, 31.33]], "largest_force_eV_per_A": 0.01}, "notes_on_the_results": {"known_limit": "Against measurements of liquid metals on crystals with a gap, this method's works of separation did worse than predicting no change. They are those of ideal, clean faces, and can be many times the measured ones, above all on diamond, SiC and nitrides. Our DFT code often warns that a k-mesh, which is shifted off Γ, lacks the crystal's symmetry. For 107 bulk crystals with that warning, the HSE06 gaps were within 0.1 eV of VASP's. Its effect on the slabs is untested. ", "warnings": ["ZnSnAs₂'s bare levels, and so the dipole, are those of its partly filled plane, and may be far from a real surface's. So may the line-up, where the crystals hardly bond.", "The Fermi level has reached r²SCAN's own conduction band, whose carriers hold it back, so the barriers are less sure. The edges are read just behind the relaxed atoms.", "The joined cell has rearranged, moving an atom of As in ZnSnAs₂ by 1.8 Å, and another search could end elsewhere.", "The crystals have begun to react or mix, and the values include that. These atoms have lost at least half of their shortest bonds to their own crystal, and are bonded to the other: 1 As of ZnSnAs₂ (from Sn to Si).", "Alone, the slab of ZnSnAs₂ has rearranged, moving an atom of Sn by 1.3 Å. Its bare levels are that slab's, and the work is measured against it."]}, "run_times": ["structure search with the learned potential PET-MAD and D3 (118 atoms): 240 s on 16 vCPUs (AMD EPYC).", "r²SCAN+rVV10 potentials and edges of a bulk crystal in our DFT code (8 atoms): 6 s on 16 vCPUs (AMD EPYC).", "HSE06 band edges of a bulk crystal in our DFT code (8 atoms): 9 s on 16 vCPUs (AMD EPYC).", "r²SCAN+rVV10 relaxation of a slab in our DFT code, 5 runs (54 to 118 atoms): 83 to 594 s each on 16 vCPUs (Intel Xeon).", "r²SCAN+rVV10 single point of a slab in our DFT code, 5 runs (54 to 118 atoms): 120 to 879 s each on 16 vCPUs (AMD EPYC, Intel Xeon)."]}